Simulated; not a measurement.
{"material": "P4/mmm TiAl(110) on C2/m As₂Te₃(100)", "family": "metals on semiconductors and insulators", "design": {"substrate": "As2Te3", "film": "TiAl", "fit": 1}, "method": "One abrupt interface between two stoichiometric slabs in vacuum, at 0 K, with the film strained to the substrate. Indices are on the axes of each space group's standard setting. Each crystal was relaxed beforehand in r²SCAN+rVV10 in VASP. The learned potential PET-MAD ranked its faces and endings, and with D3 chose the arrangement, and but for magnetic metals and some other magnets set the film's thinning and inner displacements and each slab's far face, which DFT holds as they are. r²SCAN+rVV10 in our DFT code (PAW, 480 eV, dipole correction) relaxed up to 6 Å on each side of the interface, and the same atoms of each slab alone, for up to three pairs of endings. The values are those of the pair with the highest work of separation less the cost of its two cuts, which is the potential's less what the bare slabs gain in DFT. Band edges are those of the unstrained bulk crystals in HSE06, plus any spin–orbit shift from r²SCAN in VASP, lined up by the atoms' potentials in each slab's middle, and followed to the interface along any field there.", "check_against_measurements": {"summary": "The barriers were compared with published measurements on 249 pairs, whatever face was measured and with a pair's two barriers related by its measured gap, and were 0.45 eV off for electrons and 0.53 for holes (root mean square), with the largest misses on wide gaps. Their differences between two substrates under one metal beat predicting none, though for electrons only narrowly without the gaps of over 5 eV, but those between two metals on one substrate didn't: they were 0.44 eV off against 0.38, though 70% of those measured at 0.2 eV or more had the right sign. The works were compared with those of 62 pairs, mostly from liquid drops on ceramics or glass and then raised by 28% (the median by which the solid metals' calculated surface energies exceed their liquids' measured surface tensions), and were 0.76 J/m² too high on average, most of all on nitrides, SiC and diamond, and their differences were worse than predicting none (1.04 against 0.54 J/m²). The dipole is unchecked. Where two metals' barriers were calculated to differ by 0.65 eV or more, the measured difference was typically a third of that, so a ranking of metals is the calculation's, and may not hold in real contacts. The 25 electron barriers that were calculated at 0.6 eV or less, with 1.5 eV or more for holes, were 0.5 eV too low on average. About a fifth of the library was added after this comparison: most of its magnets, ordered alloys and semimetals, every crystal of over 24 atoms, and those with Pr, Nd or a noble gas. Eleven electron barriers with those metals, seven of them Cr's, were then 0.77 eV off, or 0.43 without Cr on BN, which was 2.2 eV too low. Three more were stopped unfinished.", "properties": {"electron barrier": {"bar": "missed, with an error in a change of substrate of 0.63 eV, against a bar of 0.40 and 1.31 for predicting no change", "least_change_taken_as_resolved": "0.65 eV"}, "hole barrier": {"bar": "missed, with an error in a change of substrate of 0.80 eV, against a bar of 0.40 and 1.71 for predicting no change", "least_change_taken_as_resolved": "0.8 eV"}}, "failed": {"a barrier's change between two metals on one substrate": "an error of 0.44 eV, against a bar of 0.40 and 0.38 for predicting no change", "work of separation": "an error in a change of 1.04 J/m², against a bar of 0.45 and 0.54 for predicting no change"}}, "known_limit": "Against measurements of liquid metals on crystals with a gap, this method's works of separation did worse than predicting no change. They are those of ideal, clean faces, and can be many times the measured ones, above all on diamond, SiC and nitrides. Our DFT code often warns that a k-mesh, which is shifted off Γ, lacks the crystal's symmetry. For 107 bulk crystals with that warning, the HSE06 gaps were within 0.1 eV of VASP's. Its effect on the slabs is untested.", "warnings": ["Spin–orbit coupling may close or invert As₂Te₃'s gap, which these edges don't allow for, so they may be out by a few tenths of an eV.", "Nothing tests how far the two crystals would react in time, or whether this interface could be grown. Other faces, endings or oxygen contents can give very different values."], "caution": "Some of these results are doubtful; see the notes after them.", "substrate": {"formula": "As2Te3", "space_group": "C2/m", "lattice_lengths_A": [14.653, 4.022, 10.022], "face": "(100)", "cells_in_the_ending": 1, "outer_planes_before_relaxing": "Te, AsTe at 1.3 Å, AsTe at 2.6 Å", "on_the_relaxed_bare_face": "each element's outermost atom lies at a depth of 0.0 Å for Te and 1.2 Å for As", "hse06_gap_eV": 0.67, "r2scan_rvv10_gap_without_spin_orbit_coupling_eV": 0.57, "spin_orbit_coupling_included": true, "bare_ionisation_energy_eV": 4.88, "bare_electron_affinity_eV": 4.22}, "film": {"formula": "TiAl", "space_group": "P4/mmm", "lattice_lengths_A": [2.806, 2.806, 4.061], "face": "(110)", "cells_in_the_ending": 1, "outer_planes_before_relaxing": "TiAl, TiAl at 2.0 Å", "on_the_relaxed_bare_face": "each element's outermost atom lies at a depth of 0.0 Å for Al and 0.0 Å for Ti", "note": "The lattice lengths are the unstrained crystal's, and the bare levels the strained film's.", "bare_work_function_eV": 4.18}, "fit": "5 cells of TiAl(110) on 2 of As₂Te₃(100), with [001] along [010], in 80.6 Å² and 140 atoms; the film is strained by +1.0% and −1.0% in the plane and +0.1% along its normal", "values": {"electron_barrier_eV": 0.26, "hole_barrier_eV": 0.41, "work_of_separation_J_per_m2": 2.04, "shortest_distance_across_A": 2.43, "interface_dipole_eV": -0.3}, "standard_errors": {}, "definitions": {"electron_barrier_eV": "The substrate's conduction edge less the Fermi level.", "hole_barrier_eV": "The Fermi level less the substrate's valence edge.", "work_of_separation_J_per_m2": "The energy to part the interface into two relaxed slabs, with the film still strained.", "shortest_distance_across_A": "The shortest distance between an atom of the substrate and one of the film.", "interface_dipole_eV": "How far joining raises the film's levels against the substrate's, from where a common vacuum level puts them."}, "search": ["the learned potential PET-MAD, with D3's dispersion, relaxed 32 placings, and has a work of separation of 2.21 J/m² for this one", "As₂Te₃ ends, before relaxing and in one cell of its face, in Te, AsTe at 1.3 Å, AsTe at 2.6 Å", "TiAl ends, before relaxing and in one cell of its face, in TiAl, TiAl at 2.0 Å", "TiAl's (110) is (100) on the fcc-like axes that are often used for it"], "other_endings": [], "bonding": "shortest distance across 2.43 Å (Al–As, the film's atom first); contacts within 1.17 times their covalent radii and 0.7 Å of both atoms' shortest: Al–As 5.0 per nm² at 2.43–2.59 Å, Ti–As 5.0 per nm² at 2.51–2.55 Å, Al–Te 5.0 per nm² at 2.59–2.99 Å, Ti–Te 8.7 per nm² at 2.61–3.01 Å", "structure": {"cell_A": [[4.022, 0.0, 0.0], [0.0, 20.045, 0.0], [0.0, 0.0, 53.76]], "symbols": "Te As Te As Te Te As Te As Te Te As Te As Te Te As Te As Te Te As Te As Te Te As Te As Te Te As Te As Te Te As Te As Te Te As Te As Te Te As Te As Te Te As Te As Te Te As Te As Te Te As Te As Te Te As Te As Te Te As Te As Te Te As Te As Te Ti Al Ti Al Ti Al Ti Al Ti Al Ti Al Ti Al Ti Al Ti Al Ti Al Ti Al Ti Al Ti Al Ti Al Ti Al Ti Al Ti Al Ti Al Ti Al Ti Al Ti Al Ti Al Ti Al Ti Al Ti Al Ti Al Ti Al Ti Al Ti Al Ti Al", "substrate_atoms": 80, "positions_from_the_learned_potential_A": [[2.01, 5.13, 7.0], [4.02, 6.5, 8.2], [4.01, 1.83, 8.41], [2.0, 3.48, 9.54], [2.0, 8.78, 9.84], [4.02, 5.36, 10.56], [4.01, 0.61, 10.87], [2.0, 2.27, 11.99], [2.01, 7.55, 12.17], [0.0, 8.96, 13.37], [4.02, 4.61, 14.37], [2.01, 6.02, 15.57], [2.01, 1.3, 15.75], [4.02, 2.95, 16.86], [4.02, 8.18, 17.13], [2.01, 4.8, 17.92], [2.01, 0.01, 18.19], [4.02, 1.66, 19.29], [4.02, 6.96, 19.47], [2.01, 8.37, 20.68], [2.01, 4.02, 21.67], [0.0, 5.43, 22.88], [4.02, 0.71, 23.05], [2.01, 2.36, 24.16], [2.01, 7.59, 24.43], [4.02, 4.21, 25.22], [0.0, 9.44, 25.49], [2.01, 1.07, 26.6], [2.01, 6.37, 26.77], [0.0, 7.78, 27.98], [4.02, 3.43, 28.97], [1.67, 5.15, 30.44], [1.97, 0.14, 29.88], [3.83, 1.9, 31.12], [3.99, 6.83, 31.71], [1.97, 3.49, 32.48], [1.77, 8.8, 32.69], [0.03, 19.89, 34.8], [0.03, 3.52, 35.6], [2.03, 6.55, 34.87], [2.01, 15.15, 7.0], [4.02, 16.53, 8.2], [4.01, 11.85, 8.41], [2.0, 13.51, 9.54], [2.0, 18.8, 9.84], [4.02, 15.39, 10.56], [4.01, 10.63, 10.87], [2.0, 12.29, 11.99], [2.01, 17.58, 12.17], [0.0, 18.98, 13.37], [4.02, 14.64, 14.37], [2.01, 16.04, 15.57], [2.01, 11.32, 15.75], [4.02, 12.97, 16.86], [4.02, 18.2, 17.13], [2.01, 14.82, 17.92], [2.01, 10.03, 18.19], [4.02, 11.68, 19.29], [4.02, 16.98, 19.47], [2.01, 18.39, 20.68], [2.01, 14.05, 21.67], [0.0, 15.45, 22.88], [4.02, 10.73, 23.05], [2.01, 12.38, 24.16], [2.01, 17.61, 24.43], [4.02, 14.23, 25.22], [0.0, 19.46, 25.49], [2.01, 11.09, 26.6], [2.01, 16.39, 26.77], [0.0, 17.8, 27.98], [4.02, 13.45, 28.97], [2.0, 15.04, 29.85], [1.96, 10.33, 30.45], [3.97, 12.12, 31.46], [0.02, 16.99, 31.74], [1.99, 14.06, 32.37], [2.03, 18.75, 32.07], [4.0, 10.32, 34.09], [2.05, 13.46, 35.33], [2.04, 16.99, 34.92], [0.04, 3.55, 46.76], [2.05, 5.56, 46.76], [0.04, 1.55, 44.79], [2.05, 3.56, 44.83], [0.05, 3.56, 42.82], [2.05, 1.55, 42.83], [0.04, 1.56, 40.85], [2.05, 3.57, 40.82], [0.04, 3.59, 38.84], [2.05, 1.53, 38.88], [0.04, 1.39, 36.92], [2.05, 3.52, 37.02], [0.04, 7.56, 46.76], [2.05, 9.57, 46.76], [0.04, 5.56, 44.79], [2.05, 7.57, 44.83], [0.05, 7.56, 42.82], [2.05, 5.56, 42.83], [0.04, 5.56, 40.85], [2.05, 7.57, 40.87], [0.04, 7.63, 38.94], [2.05, 5.62, 38.83], [0.04, 5.82, 36.72], [2.05, 7.75, 37.15], [0.04, 11.57, 46.76], [2.05, 13.58, 46.76], [0.04, 9.57, 44.79], [2.05, 11.57, 44.83], [0.05, 11.57, 42.82], [2.05, 9.57, 42.83], [0.04, 9.59, 40.91], [2.05, 11.58, 40.88], [0.05, 11.55, 38.91], [2.05, 9.63, 38.94], [0.04, 9.62, 36.79], [2.05, 11.49, 36.96], [0.04, 15.58, 46.76], [2.05, 17.59, 46.76], [0.04, 13.58, 44.79], [2.05, 15.58, 44.83], [0.05, 15.58, 42.82], [2.05, 13.58, 42.83], [0.04, 13.58, 40.89], [2.05, 15.57, 40.85], [0.04, 15.56, 38.88], [2.05, 13.52, 38.92], [0.04, 13.45, 36.85], [2.05, 15.45, 37.02], [0.04, 19.59, 46.76], [2.05, 1.55, 46.76], [0.04, 17.59, 44.79], [2.05, 19.59, 44.83], [0.05, 19.59, 42.82], [2.05, 17.59, 42.83], [0.04, 17.56, 40.88], [2.05, 19.58, 40.87], [0.04, 19.53, 38.95], [2.05, 17.55, 38.86], [0.04, 17.62, 36.72], [2.05, 19.59, 36.96]], "relaxed_positions_A": [[2.01, 5.13, 7.0], [4.02, 6.5, 8.2], [4.01, 1.83, 8.41], [2.0, 3.48, 9.54], [2.0, 8.78, 9.84], [4.02, 5.36, 10.56], [4.01, 0.61, 10.87], [2.0, 2.27, 11.99], [2.01, 7.55, 12.17], [0.0, 8.96, 13.37], [4.02, 4.61, 14.37], [2.01, 6.02, 15.57], [2.01, 1.3, 15.75], [4.02, 2.95, 16.86], [4.02, 8.18, 17.13], [2.01, 4.8, 17.92], [2.01, 0.01, 18.19], [4.02, 1.66, 19.29], [4.02, 6.96, 19.47], [2.01, 8.37, 20.68], [2.01, 4.02, 21.67], [0.0, 5.43, 22.88], [4.02, 0.71, 23.05], [2.01, 2.36, 24.16], [2.01, 7.59, 24.43], [4.02, 4.21, 25.22], [0.0, 9.44, 25.49], [2.01, 1.07, 26.6], [2.01, 6.37, 26.77], [0.0, 7.78, 27.98], [4.02, 3.43, 28.97], [1.72, 5.16, 30.47], [1.98, 0.13, 29.86], [3.84, 1.91, 31.09], [4.0, 6.86, 31.69], [1.95, 3.48, 32.47], [1.81, 8.85, 32.72], [0.04, 19.92, 34.81], [0.03, 3.52, 35.66], [2.04, 6.55, 34.84], [2.01, 15.15, 7.0], [4.02, 16.53, 8.2], [4.01, 11.85, 8.41], [2.0, 13.51, 9.54], [2.0, 18.8, 9.84], [4.02, 15.39, 10.56], [4.01, 10.63, 10.87], [2.0, 12.29, 11.99], [2.01, 17.58, 12.17], [0.0, 18.98, 13.37], [4.02, 14.64, 14.37], [2.01, 16.04, 15.57], [2.01, 11.32, 15.75], [4.02, 12.97, 16.86], [4.02, 18.2, 17.13], [2.01, 14.82, 17.92], [2.01, 10.03, 18.19], [4.02, 11.68, 19.29], [4.02, 16.98, 19.47], [2.01, 18.39, 20.68], [2.01, 14.05, 21.67], [0.0, 15.45, 22.88], [4.02, 10.73, 23.05], [2.01, 12.38, 24.16], [2.01, 17.61, 24.43], [4.02, 14.23, 25.22], [0.0, 19.46, 25.49], [2.01, 11.09, 26.6], [2.01, 16.39, 26.77], [0.0, 17.8, 27.98], [4.02, 13.45, 28.97], [1.99, 15.04, 29.9], [1.96, 10.35, 30.43], [3.95, 12.12, 31.41], [0.05, 17.01, 31.78], [2.0, 14.03, 32.37], [2.04, 18.79, 32.09], [3.99, 10.3, 34.11], [2.05, 13.45, 35.4], [2.05, 17.0, 34.94], [0.04, 3.54, 46.81], [2.05, 5.55, 46.81], [0.04, 1.54, 44.84], [2.05, 3.55, 44.88], [0.04, 3.55, 42.88], [2.05, 1.54, 42.88], [0.04, 1.57, 40.88], [2.05, 3.56, 40.87], [0.04, 3.61, 38.86], [2.05, 1.52, 38.9], [0.04, 1.36, 36.96], [2.05, 3.54, 37.03], [0.04, 7.55, 46.81], [2.05, 9.56, 46.81], [0.04, 5.55, 44.84], [2.05, 7.56, 44.88], [0.04, 7.56, 42.88], [2.05, 5.55, 42.88], [0.04, 5.54, 40.91], [2.05, 7.55, 40.9], [0.04, 7.59, 38.97], [2.05, 5.62, 38.85], [0.04, 5.85, 36.69], [2.05, 7.76, 37.14], [0.04, 11.56, 46.81], [2.05, 13.57, 46.81], [0.04, 9.56, 44.84], [2.05, 11.57, 44.88], [0.04, 11.56, 42.88], [2.05, 9.56, 42.88], [0.04, 9.57, 40.95], [2.05, 11.57, 40.92], [0.04, 11.55, 38.97], [2.05, 9.62, 38.96], [0.04, 9.63, 36.86], [2.05, 11.48, 37.0], [0.04, 15.57, 46.81], [2.05, 17.58, 46.81], [0.04, 13.57, 44.84], [2.05, 15.57, 44.88], [0.04, 15.57, 42.88], [2.05, 13.57, 42.88], [0.04, 13.57, 40.96], [2.05, 15.56, 40.89], [0.04, 15.57, 38.93], [2.05, 13.53, 38.98], [0.04, 13.47, 36.9], [2.05, 15.45, 37.04], [0.04, 19.58, 46.81], [2.05, 1.54, 46.81], [0.04, 17.58, 44.84], [2.05, 19.58, 44.88], [0.04, 19.58, 42.88], [2.05, 17.58, 42.88], [0.04, 17.56, 40.94], [2.05, 19.57, 40.89], [0.04, 19.52, 38.97], [2.05, 17.54, 38.89], [0.04, 17.59, 36.73], [2.05, 19.55, 36.99]], "largest_force_eV_per_A": 0.016}, "notes_on_the_results": {"warnings": ["The joined cell has rearranged, moving an atom of As in As₂Te₃ by 3.4 Å, and another search could end elsewhere.", "The crystals have begun to react or mix, and the values include that. These atoms have lost at least half of their shortest bonds to their own crystal, and are bonded to the other: 1 Te of As₂Te₃ (from As to Ti), 1 As of As₂Te₃ (from Te to Al), 2 Te of As₂Te₃ (from As to Al) and 1 As of As₂Te₃ (from Te to Ti)."]}, "run_times": ["structure search with the learned potential PET-MAD and D3 (140 atoms): 338 s on 16 vCPUs (AMD EPYC).", "r²SCAN+rVV10 potentials and edges of a bulk crystal in our DFT code (10 atoms): 6 s on 16 vCPUs (AMD EPYC).", "HSE06 band edges of a bulk crystal in our DFT code (10 atoms): 19 s on 16 vCPUs (AMD EPYC).", "r²SCAN+rVV10 relaxation of a slab in our DFT code, 3 runs (60 to 140 atoms): 70 to 1,475 s each on 16 vCPUs (AMD EPYC, Intel Xeon).", "r²SCAN+rVV10 single point of a slab in our DFT code, 3 runs (60 to 140 atoms): 48 to 666 s each on 16 vCPUs (Intel Xeon)."]}